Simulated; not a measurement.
{"material": "P6/mmm TaB₂(10-11) on P4₂/mnm TiO₂(100)", "family": "metals on semiconductors and insulators", "design": {"substrate": "TiO2", "film": "TaB2", "fit": 1}, "method": "One abrupt interface between two stoichiometric slabs in vacuum, at 0 K, with the film strained to the substrate. Indices are on the axes of each space group's standard setting. Each crystal was relaxed beforehand in r²SCAN+rVV10 in VASP. The learned potential PET-MAD ranked its faces and endings, and with D3 chose the arrangement, and but for magnetic metals and some other magnets set the film's thinning and inner displacements and each slab's far face, which DFT holds as they are. r²SCAN+rVV10 in our DFT code (PAW, 480 eV, dipole correction) relaxed up to 6 Å on each side of the interface, and the same atoms of each slab alone, for up to three pairs of endings. The values are those of the pair with the highest work of separation less the cost of its two cuts, which is the potential's less what the bare slabs gain in DFT. Band edges are those of the unstrained bulk crystals in HSE06, plus any spin–orbit shift from r²SCAN in VASP, lined up by the atoms' potentials in each slab's middle, and followed to the interface along any field there.", "check_against_measurements": {"summary": "The barriers were compared with published measurements on 249 pairs, whatever face was measured and with a pair's two barriers related by its measured gap, and were 0.45 eV off for electrons and 0.53 for holes (root mean square), with the largest misses on wide gaps. Their differences between two substrates under one metal beat predicting none, though for electrons only narrowly without the gaps of over 5 eV, but those between two metals on one substrate didn't: they were 0.44 eV off against 0.38, though 70% of those measured at 0.2 eV or more had the right sign. The works were compared with those of 62 pairs, mostly from liquid drops on ceramics or glass and then raised by 28% (the median by which the solid metals' calculated surface energies exceed their liquids' measured surface tensions), and were 0.76 J/m² too high on average, most of all on nitrides, SiC and diamond, and their differences were worse than predicting none (1.04 against 0.54 J/m²). The dipole is unchecked. Where two metals' barriers were calculated to differ by 0.65 eV or more, the measured difference was typically a third of that, so a ranking of metals is the calculation's, and may not hold in real contacts. The 25 electron barriers that were calculated at 0.6 eV or less, with 1.5 eV or more for holes, were 0.5 eV too low on average. About a fifth of the library was added after this comparison: most of its magnets, ordered alloys and semimetals, every crystal of over 24 atoms, and those with Pr, Nd or a noble gas. Eleven electron barriers with those metals, seven of them Cr's, were then 0.77 eV off, or 0.43 without Cr on BN, which was 2.2 eV too low. Three more were stopped unfinished.", "properties": {"electron barrier": {"bar": "missed, with an error in a change of substrate of 0.63 eV, against a bar of 0.40 and 1.31 for predicting no change", "least_change_taken_as_resolved": "0.65 eV"}, "hole barrier": {"bar": "missed, with an error in a change of substrate of 0.80 eV, against a bar of 0.40 and 1.71 for predicting no change", "least_change_taken_as_resolved": "0.8 eV"}}, "failed": {"a barrier's change between two metals on one substrate": "an error of 0.44 eV, against a bar of 0.40 and 0.38 for predicting no change", "work of separation": "an error in a change of 1.04 J/m², against a bar of 0.45 and 0.54 for predicting no change"}}, "known_limit": "Against measurements of liquid metals on crystals with a gap, this method's works of separation did worse than predicting no change. They are those of ideal, clean faces, and can be many times the measured ones, above all on diamond, SiC and nitrides.", "warnings": ["Nothing tests how far the two crystals would react in time, or whether this interface could be grown. Other faces, endings or oxygen contents can give very different values."], "caution": "Some of these results are doubtful; see the notes after them.", "substrate": {"formula": "TiO2", "space_group": "P4_2/mnm", "lattice_lengths_A": [4.587, 4.587, 2.957], "face": "(100)", "cells_in_the_ending": 1, "outer_planes_before_relaxing": "O, Ti at 0.9 Å, O at 1.8 Å, O at 2.3 Å", "on_the_relaxed_bare_face": "each element's outermost atom lies at a depth of 0.0 Å for O and 1.0 Å for Ti", "hse06_gap_eV": 3.37, "r2scan_rvv10_gap_without_spin_orbit_coupling_eV": 2.21, "spin_orbit_coupling_included": false, "bare_ionisation_energy_eV": 8.38, "bare_electron_affinity_eV": 5.0}, "film": {"formula": "TaB2", "space_group": "P6/mmm", "lattice_lengths_A": [3.082, 3.082, 3.31], "face": "(10-11)", "cells_in_the_ending": 1, "outer_planes_before_relaxing": "B, Ta at 0.3 Å, B at 0.7 Å, B at 2.1 Å", "on_the_relaxed_bare_face": "each element's outermost atom lies at a depth of 0.0 Å for B and 0.4 Å for Ta", "note": "The lattice lengths are the unstrained crystal's, and the bare levels the strained film's.", "bare_work_function_eV": 4.52}, "fit": "4 cells of TaB₂(10-11) on 4 of TiO₂(100), with [2-1-1-3] along [010], in 54.3 Å² and 168 atoms; the film is strained by +3.2% and +0.3% in the plane and −0.5% along its normal", "values": {"electron_barrier_eV": 0.45, "hole_barrier_eV": 2.92, "work_of_separation_J_per_m2": 1.18, "shortest_distance_across_A": 1.47, "interface_dipole_eV": -0.93}, "standard_errors": {"electron_barrier_eV": 0.2, "hole_barrier_eV": 0.2, "interface_dipole_eV": 0.2}, "definitions": {"electron_barrier_eV": "The substrate's conduction edge less the Fermi level.", "hole_barrier_eV": "The Fermi level less the substrate's valence edge.", "work_of_separation_J_per_m2": "The energy to part the interface into two relaxed slabs, with the film still strained.", "shortest_distance_across_A": "The shortest distance between an atom of the substrate and one of the film.", "interface_dipole_eV": "How far joining raises the film's levels against the substrate's, from where a common vacuum level puts them.", "standard_errors": "Rough allowances for tied endings, a field in a slab, charge in r²SCAN's bands or a semimetal's gap on the k-mesh. They aren't statistical, and leave out the method's own error."}, "search": ["the learned potential PET-MAD, with D3's dispersion, relaxed 32 placings, and has a work of separation of 1.46 J/m² for this one", "TiO₂ ends, before relaxing and in one cell of its face, in O, Ti at 0.9 Å, O at 1.8 Å, O at 2.3 Å", "TaB₂ ends, before relaxing and in one cell of its face, in B, Ta at 0.3 Å, B at 0.7 Å, B at 2.1 Å"], "other_endings": [], "bonding": "shortest distance across 1.47 Å (B–O, the film's atom first); contacts within 1.17 times their covalent radii and 0.7 Å of both atoms' shortest: B–O 3.7 per nm² at 1.47–1.50 Å, Ta–O 3.7 per nm² at 2.04–2.05 Å, B–Ti 3.7 per nm² at 2.34–2.67 Å", "structure": {"cell_A": [[0.0, 4.587, 0.0], [-11.83, 0.0, 0.0], [0.0, 0.0, 44.8]], "symbols": "O Ti O O Ti O O Ti O O Ti O O Ti O O Ti O O Ti O O Ti O O Ti O O Ti O O Ti O O Ti O O Ti O O Ti O O Ti O O Ti O O Ti O O Ti O O Ti O O Ti O O Ti O O Ti O O Ti O O Ti O O Ti O O Ti O O Ti O O Ti O O Ti O O Ti O O Ti O O Ti O B Ta B B Ta B B Ta B B Ta B B Ta B B Ta B B Ta B B Ta B B Ta B B Ta B B Ta B B Ta B B Ta B B Ta B B Ta B B Ta B B Ta B B Ta B B Ta B B Ta B B Ta B B Ta B B Ta B B Ta B", "substrate_atoms": 96, "positions_from_the_learned_potential_A": [[-8.87, 1.71, 7.24], [-7.4, 2.21, 8.22], [-8.87, 3.41, 9.0], [-7.39, 1.0, 9.59], [-8.88, 4.55, 10.46], [-7.39, 3.74, 11.36], [-8.87, 1.45, 11.87], [-7.39, 2.29, 12.77], [-8.87, 3.19, 13.67], [-7.39, 0.9, 14.17], [-8.87, 0.0, 15.07], [-7.39, 3.69, 15.97], [-8.87, 1.4, 16.46], [-7.39, 2.29, 17.36], [-8.87, 3.19, 18.26], [-7.39, 0.9, 18.76], [-8.87, 0.0, 19.66], [-7.41, 3.68, 20.52], [-8.91, 1.35, 21.13], [-7.37, 2.23, 21.77], [-8.87, 3.28, 22.76], [-7.36, 1.15, 23.37], [-8.81, 0.06, 23.89], [-7.44, 4.01, 25.04], [-5.92, 1.71, 7.24], [-4.44, 2.21, 8.22], [-5.91, 3.41, 9.0], [-4.44, 1.0, 9.59], [-5.92, 4.55, 10.46], [-4.44, 3.74, 11.36], [-5.91, 1.45, 11.87], [-4.44, 2.29, 12.77], [-5.91, 3.19, 13.67], [-4.44, 0.9, 14.17], [-5.91, 0.0, 15.07], [-4.44, 3.69, 15.97], [-5.91, 1.4, 16.46], [-4.44, 2.29, 17.36], [-5.91, 3.19, 18.26], [-4.44, 0.9, 18.76], [-5.91, 0.0, 19.66], [-4.41, 3.68, 20.58], [-5.87, 1.35, 21.11], [-4.32, 2.33, 22.01], [-5.96, 3.31, 22.68], [-4.38, 1.02, 23.58], [-5.89, 4.55, 23.96], [-4.68, 3.48, 24.98], [-2.96, 1.71, 7.24], [-1.48, 2.21, 8.22], [-2.95, 3.41, 9.0], [-1.48, 1.0, 9.59], [-2.97, 4.55, 10.46], [-1.48, 3.74, 11.36], [-2.96, 1.45, 11.87], [-1.48, 2.29, 12.77], [-2.96, 3.19, 13.67], [-1.48, 0.9, 14.17], [-2.96, 0.0, 15.07], [-1.48, 3.69, 15.97], [-2.96, 1.4, 16.46], [-1.48, 2.29, 17.36], [-2.96, 3.19, 18.26], [-1.48, 0.9, 18.76], [-2.96, 0.0, 19.66], [-1.48, 3.69, 20.61], [-2.93, 1.4, 21.16], [-1.51, 2.4, 22.03], [-2.95, 3.25, 22.95], [-1.54, 0.98, 23.66], [-3.06, 4.54, 24.66], [-1.31, 3.43, 25.25], [-0.0, 1.71, 7.24], [-10.35, 2.21, 8.22], [-11.83, 3.41, 9.0], [-10.35, 1.0, 9.59], [-0.01, 4.55, 10.46], [-10.35, 3.74, 11.36], [-11.83, 1.45, 11.87], [-10.35, 2.29, 12.77], [0.0, 3.19, 13.67], [-10.35, 0.9, 14.17], [0.0, 0.0, 15.07], [-10.35, 3.69, 15.97], [0.0, 1.4, 16.46], [-10.35, 2.29, 17.36], [0.0, 3.19, 18.26], [-10.35, 0.9, 18.76], [0.0, 0.0, 19.66], [-10.37, 3.68, 20.56], [-0.03, 1.38, 21.16], [-10.44, 2.32, 21.91], [-11.8, 3.28, 22.92], [-10.39, 1.07, 23.52], [-0.07, 0.1, 24.23], [-10.03, 4.0, 25.34], [-4.05, 0.26, 37.56], [-6.15, 3.73, 37.16], [-5.3, 1.45, 37.28], [-4.92, 2.48, 35.54], [-4.07, 0.19, 35.18], [-3.24, 2.47, 34.86], [-5.8, 0.11, 33.48], [-4.96, 2.39, 33.14], [-4.13, 0.07, 32.79], [-3.74, 1.12, 31.42], [-5.86, 4.54, 31.09], [-5.02, 2.23, 30.74], [-4.64, 3.3, 29.38], [-3.8, 0.99, 29.01], [-5.9, 4.41, 28.7], [-5.52, 0.92, 27.15], [-4.7, 3.21, 26.99], [-3.82, 0.93, 26.67], [-7.01, 1.41, 37.56], [-9.1, 0.29, 37.16], [-8.26, 2.59, 37.28], [-7.88, 3.63, 35.54], [-7.03, 1.34, 35.18], [-6.2, 3.62, 34.86], [-8.76, 1.26, 33.48], [-7.92, 3.53, 33.14], [-7.09, 1.22, 32.79], [-6.7, 2.27, 31.42], [-8.82, 1.1, 31.07], [-7.99, 3.38, 30.73], [-7.59, 4.44, 29.38], [-6.75, 2.12, 29.06], [-8.88, 0.97, 28.63], [-8.51, 2.0, 27.07], [-7.54, 4.29, 27.03], [-6.79, 2.0, 26.76], [-9.97, 2.56, 37.56], [-0.23, 1.44, 37.16], [-11.22, 3.74, 37.28], [-10.84, 0.19, 35.54], [-9.99, 2.49, 35.18], [-9.15, 0.18, 34.86], [-11.72, 2.4, 33.48], [-10.88, 0.09, 33.14], [-10.04, 2.36, 32.79], [-9.65, 3.42, 31.42], [-11.78, 2.24, 31.07], [-10.94, 4.51, 30.72], [-10.54, 0.99, 29.34], [-9.7, 3.27, 28.98], [-0.02, 2.09, 28.68], [-11.45, 3.1, 27.3], [-10.65, 0.82, 27.01], [-9.89, 3.05, 26.48], [-1.1, 3.7, 37.56], [-3.19, 2.58, 37.16], [-2.35, 0.3, 37.28], [-1.96, 1.34, 35.54], [-1.12, 3.63, 35.18], [-0.28, 1.32, 34.86], [-2.84, 3.55, 33.48], [-2.01, 1.24, 33.14], [-1.17, 3.51, 32.79], [-0.78, 4.56, 31.42], [-2.9, 3.39, 31.07], [-2.07, 1.08, 30.72], [-1.68, 2.15, 29.34], [-0.85, 4.42, 29.0], [-2.97, 3.27, 28.67], [-2.6, 4.37, 27.27], [-1.75, 2.02, 26.99], [-0.93, 4.26, 26.47]], "relaxed_positions_A": [[-8.87, 1.71, 7.24], [-7.4, 2.21, 8.22], [-8.87, 3.41, 9.0], [-7.39, 1.0, 9.59], [-8.88, 4.55, 10.46], [-7.39, 3.74, 11.36], [-8.87, 1.45, 11.87], [-7.39, 2.29, 12.77], [-8.87, 3.19, 13.67], [-7.39, 0.9, 14.17], [-8.87, 0.0, 15.07], [-7.39, 3.69, 15.97], [-8.87, 1.4, 16.46], [-7.39, 2.29, 17.36], [-8.87, 3.19, 18.26], [-7.39, 0.9, 18.76], [-8.87, 0.0, 19.66], [-7.41, 3.67, 20.52], [-8.9, 1.33, 21.14], [-7.34, 2.26, 21.8], [-8.88, 3.29, 22.76], [-7.34, 1.13, 23.37], [-8.82, 0.08, 23.88], [-7.51, 4.03, 25.06], [-5.92, 1.71, 7.24], [-4.44, 2.21, 8.22], [-5.91, 3.41, 9.0], [-4.44, 1.0, 9.59], [-5.92, 4.55, 10.46], [-4.44, 3.74, 11.36], [-5.91, 1.45, 11.87], [-4.44, 2.29, 12.77], [-5.91, 3.19, 13.67], [-4.44, 0.9, 14.17], [-5.91, 0.0, 15.07], [-4.44, 3.69, 15.97], [-5.91, 1.4, 16.46], [-4.44, 2.29, 17.36], [-5.91, 3.19, 18.26], [-4.44, 0.9, 18.76], [-5.91, 0.0, 19.66], [-4.42, 3.68, 20.58], [-5.87, 1.36, 21.09], [-4.34, 2.34, 22.04], [-5.97, 3.32, 22.74], [-4.41, 1.01, 23.59], [-5.89, 4.51, 24.1], [-4.62, 3.45, 24.97], [-2.96, 1.71, 7.24], [-1.48, 2.21, 8.22], [-2.95, 3.41, 9.0], [-1.48, 1.0, 9.59], [-2.97, 4.55, 10.46], [-1.48, 3.74, 11.36], [-2.96, 1.45, 11.87], [-1.48, 2.29, 12.77], [-2.96, 3.19, 13.67], [-1.48, 0.9, 14.17], [-2.96, 0.0, 15.07], [-1.48, 3.69, 15.97], [-2.96, 1.4, 16.46], [-1.48, 2.29, 17.36], [-2.96, 3.19, 18.26], [-1.48, 0.9, 18.76], [-2.96, 0.0, 19.66], [-1.47, 3.67, 20.58], [-2.95, 1.38, 21.15], [-1.55, 2.36, 22.02], [-2.93, 3.26, 22.94], [-1.51, 1.0, 23.62], [-3.05, 4.59, 24.66], [-1.25, 3.52, 25.26], [-0.0, 1.71, 7.24], [-10.35, 2.21, 8.22], [-11.83, 3.41, 9.0], [-10.35, 1.0, 9.59], [-0.01, 4.55, 10.46], [-10.35, 3.74, 11.36], [-11.83, 1.45, 11.87], [-10.35, 2.29, 12.77], [0.0, 3.19, 13.67], [-10.35, 0.9, 14.17], [0.0, 0.0, 15.07], [-10.35, 3.69, 15.97], [0.0, 1.4, 16.46], [-10.35, 2.29, 17.36], [0.0, 3.19, 18.26], [-10.35, 0.9, 18.76], [0.0, 0.0, 19.66], [-10.36, 3.66, 20.54], [-0.01, 1.35, 21.14], [-10.42, 2.3, 21.88], [-11.8, 3.29, 22.87], [-10.4, 1.1, 23.53], [-0.05, 0.05, 24.13], [-10.08, 4.03, 25.34], [-4.06, 0.26, 37.59], [-6.16, 3.73, 37.2], [-5.31, 1.45, 37.32], [-4.93, 2.48, 35.58], [-4.08, 0.19, 35.21], [-3.25, 2.47, 34.9], [-5.81, 0.11, 33.52], [-4.97, 2.39, 33.17], [-4.14, 0.07, 32.83], [-3.75, 1.12, 31.45], [-5.85, 4.56, 31.13], [-5.03, 2.24, 30.78], [-4.63, 3.32, 29.41], [-3.79, 1.01, 29.04], [-5.89, 4.42, 28.72], [-5.5, 0.96, 27.07], [-4.67, 3.26, 27.01], [-3.81, 0.97, 26.66], [-7.02, 1.41, 37.59], [-9.11, 0.29, 37.2], [-8.27, 2.59, 37.32], [-7.89, 3.63, 35.58], [-7.04, 1.34, 35.21], [-6.21, 3.62, 34.9], [-8.77, 1.26, 33.52], [-7.93, 3.53, 33.17], [-7.1, 1.22, 32.83], [-6.71, 2.27, 31.45], [-8.82, 1.12, 31.11], [-7.99, 3.39, 30.77], [-7.58, 4.46, 29.41], [-6.75, 2.14, 29.1], [-8.85, 0.99, 28.65], [-8.5, 2.05, 27.04], [-7.53, 4.35, 27.08], [-6.78, 2.04, 26.77], [-9.98, 2.56, 37.59], [-0.24, 1.44, 37.2], [-11.23, 3.74, 37.32], [-10.85, 0.19, 35.58], [-10.0, 2.49, 35.21], [-9.16, 0.18, 34.9], [-11.73, 2.4, 33.52], [-10.89, 0.09, 33.17], [-10.06, 2.36, 32.83], [-9.66, 3.42, 31.45], [-11.77, 2.25, 31.11], [-10.94, 4.52, 30.75], [-10.53, 1.0, 29.38], [-9.7, 3.28, 29.02], [-0.01, 2.12, 28.69], [-11.43, 3.15, 27.34], [-10.62, 0.87, 27.06], [-9.89, 3.1, 26.46], [-1.11, 3.7, 37.59], [-3.2, 2.59, 37.2], [-2.36, 0.3, 37.32], [-1.97, 1.34, 35.58], [-1.13, 3.63, 35.21], [-0.29, 1.32, 34.9], [-2.85, 3.55, 33.52], [-2.02, 1.24, 33.17], [-1.18, 3.51, 32.83], [-0.79, 4.56, 31.45], [-2.92, 3.4, 31.12], [-2.08, 1.09, 30.76], [-1.67, 2.18, 29.38], [-0.83, 4.45, 29.06], [-2.96, 3.29, 28.69], [-2.58, 4.42, 27.29], [-1.74, 2.06, 27.04], [-0.92, 4.3, 26.5]], "largest_force_eV_per_A": 0.059}, "notes_on_the_results": {"warnings": ["The Fermi level has reached r²SCAN's own conduction band, whose carriers hold it back, so the barriers are less sure. The edges are read just behind the relaxed atoms."]}, "run_times": ["structure search with the learned potential PET-MAD and D3 (168 atoms): 390 s on 16 vCPUs (AMD EPYC).", "r²SCAN+rVV10 potentials and edges of a bulk crystal in our DFT code (6 atoms): 4 s on 16 vCPUs (AMD EPYC).", "HSE06 band edges of a bulk crystal in our DFT code (6 atoms): 6 s on 16 vCPUs (AMD EPYC).", "r²SCAN+rVV10 relaxation of a slab in our DFT code, 3 runs (72 to 168 atoms): 56 to 580 s each on 16 vCPUs (AMD EPYC, Intel Xeon).", "r²SCAN+rVV10 single point of a slab in our DFT code (168 atoms): 251 s on 60 vCPUs (Intel Xeon).", "r²SCAN+rVV10 single point of a slab in our DFT code, 2 runs (72 to 96 atoms): 132 to 287 s each on 16 vCPUs (Intel Xeon)."]}